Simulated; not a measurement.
{"material": "P6₃mc AlN(0001)A on P2₁/m V₂O₅(001)", "family": "junctions of semiconductors and insulators", "design": {"substrate": "V2O5", "film": "AlN", "fit": 1}, "method": "One abrupt interface between two stoichiometric slabs in vacuum, at 0 K, with the film strained to the substrate. Indices are on the axes of each space group's standard setting. Each crystal was relaxed beforehand in r²SCAN+rVV10 in VASP. The learned potential PET-MAD ranked its faces and endings, and with D3 chose the arrangement, and but for magnetic metals and some other magnets set the film's thinning and inner displacements and each slab's far face, which DFT holds as they are. r²SCAN+rVV10 in our DFT code (PAW, 480 eV, dipole correction) relaxed up to 6 Å on each side of the interface, and the same atoms of each slab alone, for up to three pairs of endings. The values are those of the pair with the highest work of separation less the cost of its two cuts, which is the potential's less what the bare slabs gain in DFT. Band edges are those of the unstrained bulk crystals in HSE06, plus any spin–orbit shift from r²SCAN in VASP, lined up by the atoms' potentials in each slab's middle, and followed to the interface along any field there.", "check_against_measurements": {"summary": "The valence offsets were compared with published measurements on 103 pairs, whatever face was measured, and the conduction offsets on 40, many of them derived from measured gaps. They were 0.91 and 0.93 eV off (root mean square). Half of the valence offsets were within 0.38 eV, but 19 missed by over 1 eV, and the worst by 3.9 eV. Sorted afterwards, those with a face that is said to be made neutral by a partly filled plane, or with a warning of a field, did no better than predicting no change, and those with a gap of over 6 eV were about 1.2 eV off. The work and the dipole are unchecked. About a fifth of the library was added after this comparison: most of its magnets, ordered alloys and semimetals, every crystal of over 24 atoms, and those with Pr, Nd or a noble gas.", "properties": {"valence offset": {"bar": "missed, with a mean error in a change of 0.92 eV, against a bar of 0.35 and 1.76 for predicting no change", "least_change_taken_as_resolved": "0.95 eV"}, "conduction offset": {"bar": "missed, with a mean error in a change of 0.70 eV, against a bar of 0.35 and 1.42 for predicting no change", "least_change_taken_as_resolved": "0.95 eV"}}}, "warnings": ["Nothing tests how far the two crystals would react in time, or whether this interface could be grown. Other faces, endings or oxygen contents can give very different values."], "caution": "Some of these results are doubtful; see the notes after them.", "substrate": {"formula": "V2O5", "space_group": "P2_1/m", "lattice_lengths_A": [6.248, 3.549, 6.996], "face": "(001)", "cells_in_the_ending": 1, "outer_planes_before_relaxing": "O, VO at 1.5 Å, O₂ at 2.2 Å, V at 2.8 Å", "on_the_relaxed_bare_face": "each element's outermost atom lies at a depth of 0.0 Å for O and 1.5 Å for V", "hse06_gap_eV": 2.83, "r2scan_rvv10_gap_without_spin_orbit_coupling_eV": 1.75, "spin_orbit_coupling_included": false, "bare_ionisation_energy_eV": 9.77, "bare_electron_affinity_eV": 6.94}, "film": {"formula": "AlN", "space_group": "P6_3mc", "lattice_lengths_A": [3.102, 3.102, 4.972], "face": "(0001)A", "cells_in_the_ending": 4, "outer_planes_before_relaxing": "N, Al₄ at 1.9 Å, N₄ at 2.5 Å", "on_the_relaxed_bare_face": "each element's outermost atom lies at a depth of 0.0 Å for N and 1.1 Å for Al", "note": "The lattice lengths are the unstrained crystal's, and the bare levels the strained film's.", "hse06_gap_eV": 5.64, "r2scan_rvv10_gap_without_spin_orbit_coupling_eV": 4.88, "spin_orbit_coupling_included": false, "bare_ionisation_energy_eV": 8.21, "bare_electron_affinity_eV": 2.56}, "fit": "8 cells of AlN(0001)A on 3 of V₂O₅(001), with [11-20] along [100], in 66.5 Å² and 270 atoms; the film is strained by +0.7% and −0.9% in the plane and +0.1% along its normal", "values": {"valence_offset_eV": -0.04, "conduction_offset_eV": 2.77, "work_of_separation_J_per_m2": 1.99, "shortest_distance_across_A": 1.28, "interface_dipole_eV": -1.6, "alignment": "between types I and II, as the two valence edges are nearly level"}, "standard_errors": {}, "definitions": {"valence_offset_eV": "The film's valence edge less the substrate's.", "conduction_offset_eV": "The film's conduction edge less the substrate's.", "work_of_separation_J_per_m2": "The energy to part the interface into two relaxed slabs, with the film still strained.", "shortest_distance_across_A": "The shortest distance between an atom of the substrate and one of the film.", "interface_dipole_eV": "How far joining raises the film's levels against the substrate's, from where a common vacuum level puts them."}, "search": ["the learned potential PET-MAD, with D3's dispersion, relaxed 32 placings of 2 pairs of endings, and has a work of separation of 2.10 J/m² for this one", "V₂O₅ ends, before relaxing and in one cell of its face, in O, VO at 1.5 Å, O₂ at 2.2 Å, V at 2.8 Å", "AlN(0001)A is made neutral by a partly filled outer plane, and ends, before relaxing and in 4 cells of its face, in N, Al₄ at 1.9 Å, N₄ at 2.5 Å"], "other_endings": ["in the same DFT with AlN ending in Al₃, N₄ at 0.6 Å, Al₄ at 2.5 Å, which ranks 0.33 J/m² behind: valence offset +0.99 eV, conduction offset +3.80 eV, dipole −2.95 eV and work of separation 1.33 J/m², with a bare ionisation energy of 5.84 eV for AlN and Al–O nearest across (its joined cell's furthest atom, of O, moved 0.41 Å; less sure, for a field in a slab, next to no gap in the joined cell and states deep in a bare slab's gap)"], "bonding": "shortest distance across 1.28 Å (N–O, the film's atom first); contacts within 1.17 times their covalent radii and 0.7 Å of both atoms' shortest: N–O 1.5 per nm² at 1.28 Å, Al–O 7.5 per nm² at 1.76–1.95 Å, N–V 3.0 per nm² at 1.78–1.84 Å", "structure": {"cell_A": [[0.0, 6.248, 0.0], [-10.647, 0.0, 0.0], [0.0, 0.0, 57.6]], "symbols": "O O V O O V O O V O O V O O O O V O O V O O V O O V O O O O V O O V O O V O O V O O O O V O O V O O V O O V O O O O V O O V O O V O O V O O O O V O O V O O V O O V O O O O V O O V O O V O O V O O O O V O O V O O V O O V O O O O V O O V O O V O O V O O N N N Al Al Al Al N N N N Al Al Al Al N N N N Al Al Al Al N N N N Al Al Al Al N N N N Al Al Al Al N N N N Al Al Al Al N N N N Al Al Al Al N N N N Al Al Al Al N N N N Al Al Al Al N N N N Al Al Al Al N N N N Al Al Al Al N N N N Al Al Al Al N N N N Al Al Al Al N N N N Al Al Al Al N N N N Al Al Al Al N N N N Al Al Al Al N N N N Al Al Al Al N N N N Al Al Al Al N", "substrate_atoms": 126, "positions_from_the_learned_potential_A": [[-4.43, 1.88, 7.27], [-4.44, 5.88, 8.65], [-4.43, 1.48, 8.77], [-6.21, 1.51, 9.38], [-4.44, 3.38, 9.51], [-4.44, 4.91, 10.07], [-6.21, 5.21, 10.53], [-4.44, 0.82, 11.01], [-6.21, 1.13, 11.46], [-6.21, 2.66, 11.98], [-4.44, 4.53, 12.16], [-6.21, 4.57, 12.76], [-6.21, 0.15, 12.89], [-4.44, 1.95, 14.26], [-6.21, 4.15, 14.27], [-4.44, 5.95, 15.64], [-4.44, 1.55, 15.78], [-6.21, 1.56, 16.38], [-4.44, 3.43, 16.54], [-4.44, 4.97, 17.07], [-6.21, 5.29, 17.54], [-4.44, 0.85, 17.98], [-6.21, 1.16, 18.45], [-6.21, 2.71, 18.98], [-4.44, 4.58, 19.14], [-6.21, 4.58, 19.74], [-6.21, 0.19, 19.88], [-4.44, 1.99, 21.25], [-6.21, 4.18, 21.26], [-4.38, 6.05, 22.8], [-4.47, 1.76, 22.79], [-6.16, 1.61, 23.29], [-4.46, 3.54, 23.64], [-4.45, 5.11, 24.16], [-6.2, 5.39, 24.75], [-4.47, 0.68, 25.38], [-6.31, 0.73, 25.91], [-6.11, 2.53, 25.85], [-4.34, 4.55, 26.67], [-5.44, 3.36, 27.19], [-6.44, 0.47, 27.52], [-4.54, 2.37, 28.22], [-0.88, 1.88, 7.27], [-0.89, 5.88, 8.65], [-0.89, 1.48, 8.77], [-2.66, 1.51, 9.38], [-0.89, 3.38, 9.51], [-0.89, 4.91, 10.07], [-2.66, 5.21, 10.53], [-0.89, 0.82, 11.01], [-2.67, 1.13, 11.46], [-2.66, 2.66, 11.98], [-0.89, 4.53, 12.16], [-2.66, 4.57, 12.76], [-2.66, 0.15, 12.89], [-0.89, 1.95, 14.26], [-2.66, 4.15, 14.27], [-0.89, 5.95, 15.64], [-0.89, 1.55, 15.78], [-2.66, 1.56, 16.38], [-0.89, 3.43, 16.54], [-0.89, 4.97, 17.07], [-2.66, 5.29, 17.54], [-0.89, 0.85, 17.98], [-2.66, 1.16, 18.45], [-2.66, 2.71, 18.98], [-0.89, 4.58, 19.14], [-2.66, 4.58, 19.74], [-2.66, 0.19, 19.88], [-0.89, 1.99, 21.25], [-2.66, 4.18, 21.26], [-1.06, 6.06, 22.73], [-0.98, 1.63, 22.77], [-2.72, 1.61, 23.57], [-0.95, 3.47, 23.54], [-0.84, 5.0, 24.1], [-2.7, 5.29, 24.8], [-0.85, 0.76, 25.2], [-2.71, 1.05, 25.51], [-2.62, 2.61, 26.13], [-0.81, 4.52, 26.07], [-2.3, 4.35, 26.74], [-2.53, 0.06, 27.2], [-1.93, 3.97, 28.34], [-7.98, 1.88, 7.27], [-7.99, 5.88, 8.65], [-7.98, 1.48, 8.77], [-9.76, 1.51, 9.38], [-7.99, 3.38, 9.51], [-7.99, 4.91, 10.07], [-9.76, 5.21, 10.53], [-7.99, 0.82, 11.01], [-9.76, 1.13, 11.46], [-9.76, 2.66, 11.98], [-7.99, 4.53, 12.16], [-9.76, 4.57, 12.76], [-9.76, 0.15, 12.89], [-7.99, 1.95, 14.26], [-9.76, 4.15, 14.27], [-7.99, 5.95, 15.64], [-7.99, 1.55, 15.78], [-9.76, 1.56, 16.38], [-7.99, 3.43, 16.54], [-7.99, 4.97, 17.07], [-9.76, 5.29, 17.54], [-7.99, 0.85, 17.98], [-9.76, 1.16, 18.45], [-9.76, 2.71, 18.98], [-7.99, 4.58, 19.14], [-9.76, 4.58, 19.74], [-9.76, 0.19, 19.88], [-7.99, 1.99, 21.25], [-9.76, 4.18, 21.26], [-7.88, 6.04, 22.72], [-7.88, 1.59, 22.75], [-9.77, 1.66, 23.34], [-7.9, 3.45, 23.49], [-7.96, 4.95, 24.11], [-9.78, 5.35, 24.3], [-8.03, 0.77, 25.27], [-9.78, 1.23, 25.09], [-9.78, 2.62, 25.87], [-8.16, 4.47, 25.9], [-8.54, 3.92, 27.44], [-9.32, 5.22, 28.22], [-9.15, 2.47, 28.23], [-4.89, 0.81, 50.33], [-7.6, 5.47, 50.33], [-4.89, 3.89, 50.33], [-4.27, 5.47, 49.8], [-6.57, 0.57, 49.79], [-4.03, 2.35, 49.88], [-6.57, 4.13, 49.79], [-4.01, 5.48, 47.94], [-6.71, 0.81, 47.94], [-4.04, 2.35, 47.91], [-6.71, 3.89, 47.94], [-7.57, 2.35, 47.34], [-4.9, 0.81, 47.37], [-7.6, 5.48, 47.36], [-4.9, 3.89, 47.37], [-7.57, 2.35, 45.47], [-4.91, 0.79, 45.47], [-7.57, 5.48, 45.47], [-4.91, 3.91, 45.47], [-4.03, 5.48, 44.88], [-6.69, 0.79, 44.88], [-4.03, 2.35, 44.88], [-6.69, 3.91, 44.88], [-4.03, 5.48, 42.98], [-6.7, 0.79, 42.98], [-4.03, 2.35, 42.98], [-6.7, 3.91, 42.98], [-7.57, 2.35, 42.39], [-4.91, 0.79, 42.39], [-7.57, 5.48, 42.39], [-4.91, 3.92, 42.39], [-7.57, 2.35, 40.49], [-4.91, 0.79, 40.49], [-7.57, 5.48, 40.49], [-4.91, 3.91, 40.49], [-4.03, 5.48, 39.9], [-6.69, 0.79, 39.9], [-4.03, 2.35, 39.9], [-6.69, 3.91, 39.9], [-4.03, 5.48, 38.01], [-6.7, 0.79, 38.01], [-4.03, 2.35, 38.01], [-6.7, 3.91, 38.01], [-7.57, 2.35, 37.42], [-4.91, 0.79, 37.42], [-7.57, 5.48, 37.42], [-4.91, 3.92, 37.42], [-7.57, 2.35, 35.52], [-4.91, 0.79, 35.52], [-7.57, 5.48, 35.52], [-4.91, 3.91, 35.52], [-4.03, 5.48, 34.93], [-6.69, 0.79, 34.93], [-4.03, 2.35, 34.93], [-6.69, 3.91, 34.93], [-4.05, 5.49, 33.05], [-6.69, 0.78, 33.03], [-4.05, 2.36, 33.02], [-6.68, 3.92, 33.0], [-7.56, 2.34, 32.45], [-4.91, 0.79, 32.44], [-7.58, 5.48, 32.44], [-4.88, 3.94, 32.41], [-7.53, 2.33, 30.54], [-4.89, 0.78, 30.51], [-7.58, 5.51, 30.53], [-4.85, 4.0, 30.47], [-3.87, 5.57, 29.89], [-6.67, 0.78, 30.0], [-4.02, 2.36, 29.93], [-6.67, 3.94, 30.0], [-6.84, 3.95, 28.14], [-10.22, 3.93, 50.33], [-2.27, 2.35, 50.33], [-10.21, 0.77, 50.33], [-9.59, 2.35, 49.8], [-1.25, 3.69, 49.79], [-9.35, 5.47, 49.88], [-1.25, 1.0, 49.79], [-9.33, 2.35, 47.94], [-1.39, 3.93, 47.94], [-9.36, 5.47, 47.91], [-1.38, 0.77, 47.94], [-2.25, 5.47, 47.34], [-10.22, 3.94, 47.37], [-2.28, 2.35, 47.36], [-10.22, 0.76, 47.37], [-2.24, 5.48, 45.47], [-10.23, 3.91, 45.47], [-2.24, 2.35, 45.47], [-10.23, 0.79, 45.47], [-9.35, 2.35, 44.88], [-1.37, 3.91, 44.88], [-9.35, 5.48, 44.88], [-1.37, 0.79, 44.88], [-9.36, 2.35, 42.98], [-1.37, 3.91, 42.98], [-9.36, 5.48, 42.98], [-1.37, 0.79, 42.98], [-2.25, 5.48, 42.39], [-10.23, 3.92, 42.39], [-2.25, 2.35, 42.39], [-10.23, 0.79, 42.39], [-2.24, 5.48, 40.49], [-10.23, 3.91, 40.49], [-2.24, 2.35, 40.49], [-10.23, 0.79, 40.49], [-9.35, 2.35, 39.9], [-1.37, 3.91, 39.9], [-9.35, 5.48, 39.9], [-1.37, 0.79, 39.9], [-9.36, 2.35, 38.01], [-1.37, 3.91, 38.01], [-9.36, 5.48, 38.01], [-1.37, 0.79, 38.01], [-2.25, 5.48, 37.42], [-10.23, 3.92, 37.42], [-2.25, 2.35, 37.42], [-10.23, 0.79, 37.42], [-2.24, 5.48, 35.52], [-10.23, 3.91, 35.52], [-2.24, 2.35, 35.52], [-10.23, 0.79, 35.52], [-9.35, 2.35, 34.93], [-1.37, 3.91, 34.93], [-9.35, 5.48, 34.93], [-1.37, 0.79, 34.93], [-9.35, 2.33, 33.01], [-1.37, 3.89, 33.06], [-9.36, 5.47, 33.01], [-1.36, 0.79, 33.06], [-2.24, 5.47, 32.54], [-10.24, 3.9, 32.45], [-2.26, 2.33, 32.47], [-10.25, 0.78, 32.42], [-2.21, 5.43, 30.71], [-10.26, 3.89, 30.55], [-2.26, 2.32, 30.58], [-10.29, 0.78, 30.46], [-9.35, 2.34, 29.97], [-1.41, 3.9, 30.06], [-9.39, 5.46, 29.98], [-1.47, 0.73, 29.96], [-2.72, 0.29, 28.53]], "relaxed_positions_A": [[-4.43, 1.88, 7.27], [-4.44, 5.88, 8.65], [-4.43, 1.48, 8.77], [-6.21, 1.51, 9.38], [-4.44, 3.38, 9.51], [-4.44, 4.91, 10.07], [-6.21, 5.21, 10.53], [-4.44, 0.82, 11.01], [-6.21, 1.13, 11.46], [-6.21, 2.66, 11.98], [-4.44, 4.53, 12.16], [-6.21, 4.57, 12.76], [-6.21, 0.15, 12.89], [-4.44, 1.95, 14.26], [-6.21, 4.15, 14.27], [-4.44, 5.95, 15.64], [-4.44, 1.55, 15.78], [-6.21, 1.56, 16.38], [-4.44, 3.43, 16.54], [-4.44, 4.97, 17.07], [-6.21, 5.29, 17.54], [-4.44, 0.85, 17.98], [-6.21, 1.16, 18.45], [-6.21, 2.71, 18.98], [-4.44, 4.58, 19.14], [-6.21, 4.58, 19.74], [-6.21, 0.19, 19.88], [-4.44, 1.99, 21.25], [-6.21, 4.18, 21.26], [-4.49, 6.01, 22.88], [-4.47, 1.74, 22.8], [-6.17, 1.64, 23.28], [-4.5, 3.51, 23.68], [-4.52, 5.07, 24.24], [-6.25, 5.32, 24.93], [-4.53, 0.68, 25.43], [-6.33, 0.67, 26.11], [-6.17, 2.46, 25.92], [-4.26, 4.56, 26.57], [-5.38, 3.38, 27.15], [-6.47, 0.59, 27.81], [-4.44, 2.44, 28.18], [-0.88, 1.88, 7.27], [-0.89, 5.88, 8.65], [-0.89, 1.48, 8.77], [-2.66, 1.51, 9.38], [-0.89, 3.38, 9.51], [-0.89, 4.91, 10.07], [-2.66, 5.21, 10.53], [-0.89, 0.82, 11.01], [-2.67, 1.13, 11.46], [-2.66, 2.66, 11.98], [-0.89, 4.53, 12.16], [-2.66, 4.57, 12.76], [-2.66, 0.15, 12.89], [-0.89, 1.95, 14.26], [-2.66, 4.15, 14.27], [-0.89, 5.95, 15.64], [-0.89, 1.55, 15.78], [-2.66, 1.56, 16.38], [-0.89, 3.43, 16.54], [-0.89, 4.97, 17.07], [-2.66, 5.29, 17.54], [-0.89, 0.85, 17.98], [-2.66, 1.16, 18.45], [-2.66, 2.71, 18.98], [-0.89, 4.58, 19.14], [-2.66, 4.58, 19.74], [-2.66, 0.19, 19.88], [-0.89, 1.99, 21.25], [-2.66, 4.18, 21.26], [-1.03, 6.01, 22.68], [-0.99, 1.61, 22.77], [-2.75, 1.55, 23.51], [-0.96, 3.43, 23.53], [-0.83, 4.98, 24.06], [-2.71, 5.24, 24.8], [-0.88, 0.63, 25.09], [-2.73, 0.87, 25.54], [-2.51, 2.62, 25.95], [-0.77, 4.59, 26.05], [-2.28, 4.16, 26.59], [-2.6, 0.44, 27.23], [-1.99, 4.01, 28.29], [-7.98, 1.88, 7.27], [-7.99, 5.88, 8.65], [-7.98, 1.48, 8.77], [-9.76, 1.51, 9.38], [-7.99, 3.38, 9.51], [-7.99, 4.91, 10.07], [-9.76, 5.21, 10.53], [-7.99, 0.82, 11.01], [-9.76, 1.13, 11.46], [-9.76, 2.66, 11.98], [-7.99, 4.53, 12.16], [-9.76, 4.57, 12.76], [-9.76, 0.15, 12.89], [-7.99, 1.95, 14.26], [-9.76, 4.15, 14.27], [-7.99, 5.95, 15.64], [-7.99, 1.55, 15.78], [-9.76, 1.56, 16.38], [-7.99, 3.43, 16.54], [-7.99, 4.97, 17.07], [-9.76, 5.29, 17.54], [-7.99, 0.85, 17.98], [-9.76, 1.16, 18.45], [-9.76, 2.71, 18.98], [-7.99, 4.58, 19.14], [-9.76, 4.58, 19.74], [-9.76, 0.19, 19.88], [-7.99, 1.99, 21.25], [-9.76, 4.18, 21.26], [-7.83, 6.04, 22.79], [-7.88, 1.64, 22.75], [-9.76, 1.6, 23.37], [-7.9, 3.46, 23.45], [-7.98, 4.94, 24.11], [-9.75, 5.31, 24.29], [-8.06, 0.68, 25.44], [-9.81, 1.14, 25.12], [-10.05, 2.46, 25.91], [-8.26, 4.22, 25.89], [-8.43, 4.04, 27.51], [-9.23, 5.41, 28.18], [-9.09, 2.6, 28.2], [-4.82, 0.86, 50.3], [-7.52, 5.52, 50.3], [-4.82, 3.94, 50.29], [-4.2, 5.52, 49.76], [-6.5, 0.61, 49.76], [-3.96, 2.4, 49.85], [-6.5, 4.18, 49.76], [-3.94, 5.52, 47.91], [-6.64, 0.86, 47.91], [-3.96, 2.4, 47.88], [-6.64, 3.94, 47.91], [-7.5, 2.4, 47.31], [-4.82, 0.86, 47.33], [-7.53, 5.52, 47.33], [-4.82, 3.94, 47.33], [-7.49, 2.4, 45.43], [-4.83, 0.84, 45.43], [-7.49, 5.52, 45.43], [-4.83, 3.96, 45.43], [-3.96, 5.52, 44.84], [-6.62, 0.84, 44.84], [-3.96, 2.4, 44.84], [-6.62, 3.96, 44.84], [-3.96, 5.52, 42.95], [-6.62, 0.84, 42.95], [-3.96, 2.4, 42.95], [-6.62, 3.96, 42.95], [-7.5, 2.4, 42.36], [-4.84, 0.84, 42.36], [-7.5, 5.52, 42.36], [-4.84, 3.96, 42.36], [-7.49, 2.4, 40.46], [-4.83, 0.84, 40.46], [-7.49, 5.52, 40.46], [-4.83, 3.96, 40.46], [-3.96, 5.52, 39.87], [-6.62, 0.84, 39.87], [-3.96, 2.4, 39.87], [-6.62, 3.96, 39.87], [-3.96, 5.52, 37.97], [-6.62, 0.84, 37.97], [-3.96, 2.4, 37.97], [-6.62, 3.96, 37.97], [-7.5, 2.4, 37.38], [-4.84, 0.84, 37.38], [-7.5, 5.52, 37.38], [-4.84, 3.96, 37.38], [-7.49, 2.4, 35.48], [-4.83, 0.84, 35.48], [-7.49, 5.52, 35.48], [-4.83, 3.96, 35.48], [-3.96, 5.52, 34.89], [-6.62, 0.84, 34.89], [-3.96, 2.4, 34.89], [-6.62, 3.96, 34.89], [-3.97, 5.54, 33.01], [-6.62, 0.84, 33.0], [-3.98, 2.4, 32.98], [-6.62, 3.97, 32.96], [-7.48, 2.38, 32.38], [-4.85, 0.84, 32.38], [-7.5, 5.54, 32.39], [-4.82, 3.99, 32.38], [-7.45, 2.37, 30.47], [-4.85, 0.83, 30.46], [-7.5, 5.56, 30.49], [-4.77, 4.04, 30.46], [-3.81, 5.61, 29.91], [-6.6, 0.81, 29.74], [-3.96, 2.4, 29.9], [-6.59, 3.99, 29.99], [-6.7, 4.07, 28.13], [-10.14, 3.98, 50.3], [-2.2, 2.39, 50.3], [-10.14, 0.81, 50.29], [-9.52, 2.4, 49.76], [-1.17, 3.74, 49.76], [-9.28, 5.52, 49.85], [-1.17, 1.05, 49.76], [-9.26, 2.4, 47.91], [-1.31, 3.98, 47.91], [-9.29, 5.52, 47.88], [-1.31, 0.81, 47.91], [-2.18, 5.52, 47.31], [-10.15, 3.98, 47.33], [-2.21, 2.4, 47.33], [-10.15, 0.81, 47.33], [-2.17, 5.52, 45.43], [-10.16, 3.96, 45.43], [-2.17, 2.4, 45.43], [-10.16, 0.84, 45.43], [-9.28, 2.4, 44.84], [-1.29, 3.96, 44.84], [-9.28, 5.52, 44.84], [-1.29, 0.84, 44.84], [-9.28, 2.4, 42.95], [-1.3, 3.96, 42.95], [-9.28, 5.52, 42.95], [-1.3, 0.84, 42.95], [-2.18, 5.52, 42.36], [-10.16, 3.96, 42.36], [-2.18, 2.4, 42.36], [-10.16, 0.84, 42.36], [-2.17, 5.52, 40.46], [-10.16, 3.96, 40.46], [-2.17, 2.4, 40.46], [-10.16, 0.84, 40.46], [-9.28, 2.4, 39.87], [-1.29, 3.96, 39.87], [-9.28, 5.52, 39.87], [-1.29, 0.84, 39.87], [-9.28, 2.4, 37.97], [-1.3, 3.96, 37.97], [-9.28, 5.52, 37.97], [-1.3, 0.84, 37.97], [-2.18, 5.52, 37.38], [-10.16, 3.96, 37.38], [-2.18, 2.4, 37.38], [-10.16, 0.84, 37.38], [-2.17, 5.52, 35.48], [-10.16, 3.96, 35.48], [-2.17, 2.4, 35.48], [-10.16, 0.84, 35.48], [-9.28, 2.4, 34.89], [-1.29, 3.96, 34.89], [-9.28, 5.52, 34.89], [-1.29, 0.84, 34.89], [-9.28, 2.39, 32.97], [-1.3, 3.94, 33.03], [-9.29, 5.53, 32.97], [-1.29, 0.84, 33.02], [-2.17, 5.51, 32.5], [-10.17, 3.96, 32.4], [-2.19, 2.39, 32.43], [-10.18, 0.84, 32.38], [-2.13, 5.49, 30.68], [-10.2, 3.95, 30.5], [-2.19, 2.38, 30.54], [-10.21, 0.85, 30.43], [-9.27, 2.41, 29.93], [-1.36, 3.95, 29.97], [-9.31, 5.52, 29.95], [-1.39, 0.79, 29.96], [-2.64, 0.37, 28.51]], "largest_force_eV_per_A": 0.033}, "notes_on_the_results": {"warnings": ["The slab of AlN carries a field, by which its levels are put 0.30 eV lower at the interface than in its middle. The values are less sure for that.", "Alone, the slab of AlN has states deep in its gap, as a face that isn't fully reconstructed does. Its bare levels, the dipole and the work may therefore be far from a real surface's, and so may the line-up where the crystals hardly bond.", "The joined cell has next to no gap in r²SCAN, so the offsets depend on how the states there are filled.", "The joined cell has rearranged, moving an atom of O in V₂O₅ by 2.5 Å and an atom of N in AlN by 1.5 Å, and another search could end elsewhere.", "The crystals have begun to react or mix, and the values include that. These atoms have lost at least half of their shortest bonds to their own crystal, and are bonded to the other: 2 O of V₂O₅ (from V to Al) and 1 O of V₂O₅ (from V to N).", "Alone, the slab of AlN has rearranged, moving an atom of N by 1.9 Å. Its bare levels are that slab's, and the work is measured against it."]}, "run_times": ["structure search with the learned potential PET-MAD and D3 (270 atoms): 638 s on 16 vCPUs (Intel Xeon).", "r²SCAN+rVV10 potentials and edges of a bulk crystal in our DFT code, 2 runs (4 to 14 atoms): 4 to 6 s each on 16 vCPUs (AMD EPYC).", "HSE06 band edges of a bulk crystal in our DFT code, 2 runs (4 to 14 atoms): 8 to 11 s each on 16 vCPUs (AMD EPYC, Intel Xeon).", "r²SCAN+rVV10 relaxation of a slab in our DFT code, 5 runs (126 to 270 atoms): 109 to 2,381 s each on 16 vCPUs (AMD EPYC, Intel Xeon).", "r²SCAN+rVV10 single point of a slab in our DFT code, 5 runs (126 to 270 atoms): 36 to 375 s each on 16 vCPUs (AMD EPYC, Intel Xeon)."]}